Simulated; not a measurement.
{"formula": "LaZnBi2", "space_group": "I4/mmm", "property": "Bader charges", "method": {"name": "r²SCAN+rVV10, with Bader's analysis of the density", "program": "our DFT code", "known_error": "In our tests on over 100 crystals, our DFT code's and VASP's mean charges of an element differed by 0.01 e in the median, and by about 0.3 e at most, in perchlorates, where our DFT code's match a calculation with all the electrons."}, "notes": ["Sites are numbered by element in the order of the structure's list, and are given only where an element's atoms differ by 0.05 e or more.", "A Bader charge is not an oxidation state: in a salt it's usually smaller, and in an alloy it also counts how the atoms share the space.", "Our own script averages the atoms' charges, and gives any maximum of the density on a bond between two like atoms of a non-metal or metalloid to those atoms.", "Electrons between the atoms, as in an electride, count as an atom's unless the density has a maximum there.", "The values leave out spin–orbit coupling."], "structure": {"cell": {"a": 4.729, "c": 19.843}, "sites": [["La", "4e", 0, 0, 0.1233], ["Zn", "4d", 0, 0.5, 0.25], ["Bi", "4c", 0, 0.5, 0], ["Bi", "4e", 0, 0, 0.3313]], "relaxed_in": "r²SCAN+rVV10", "starting_structure": "a guess, made by putting other elements into a structure that a learned potential had relaxed, and scaling its cell"}, "values": {"mean_charges_e": {"La": 1.46, "Zn": -0.07, "Bi": -0.69}, "charges_of_unlike_sites_e": {"Bi1": -0.66, "Bi2": -0.73}, "mean_basin_volumes_Å3": {"La": 23.9, "Zn": 18.4, "Bi": 34.3}}, "ground_state": {"method": "r²SCAN+rVV10", "program": "our DFT code", "energy_above_hull_meV_per_atom": 86, "magnetic_order": "none"}, "run_times": {"this_property": ["Our DFT code, r²SCAN+rVV10 single point with Bader charges (8 atoms, 512 k-points): 29 s on 4 vCPUs (Intel Xeon)."]}}